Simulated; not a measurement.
{"formula": "Mo4Mn", "space_group": "I4/m", "property": "magnetic ordering temperature, exchange couplings and magnons", "method": {"name": "r²SCAN linear response, with a classical Monte Carlo", "program": "The DFT code and UppASD 6.0.2"}, "notes": ["The spins are turned slightly, with all the electrons free to relax, and the energy is mapped on E = −Σ J e·e over pairs of unit vectors, so a positive J favours parallel spins.", "The Curie–Weiss temperature is much rougher than an ordering temperature, and can have the wrong sign where couplings compete.", "A coupling's neighbours are the number of such pairs that an atom of its first site has, on average.", "The remaining notes are on the crystal's structure and ground state.", "r²SCAN can give a metal moments that are too large, or that the real one lacks, and can choose the wrong order."], "caution": "Some of these results are doubtful; see the notes after them.", "structure": {"cell": {"a": 6.944, "c": 3.164}, "sites": [["Mo", "8h", 0.1963, 0.3937, 0], ["Mn", "2a", 0, 0, 0]], "relaxed_in": "r²SCAN", "starting_structure": "a guess, made by putting other elements into a known structure and scaling its cell"}, "values": {"neel_temperature_K": 745, "mean_field_temperature_K": 834, "curie_weiss_temperature_K": 132, "model_keeps_the_order": true, "magnon_bandwidth_meV": 205, "mean_spins_with_what_they_induce_μB": {"Mn": 2.83}, "chief_couplings": [{"pair": "Mn–Mn", "distance_Å": 3.16, "neighbours": 2, "spins": "parallel", "J_meV": 20.8}, {"pair": "Mn–Mn", "distance_Å": 5.16, "neighbours": 8, "spins": "opposed", "J_meV": -11.2}, {"pair": "Mn–Mn", "distance_Å": 6.33, "neighbours": 2, "spins": "parallel", "J_meV": 4.2}, {"pair": "Mn–Mn", "distance_Å": 6.83, "neighbours": 8, "spins": "opposed", "J_meV": 1.3}, {"pair": "Mn–Mn", "distance_Å": 6.94, "neighbours": 4, "spins": "parallel", "J_meV": 1.6}, {"pair": "Mn–Mn", "distance_Å": 7.63, "neighbours": 8, "spins": "parallel", "J_meV": 5.8}, {"pair": "Mn–Mn", "distance_Å": 9.49, "neighbours": 2, "spins": "parallel", "J_meV": 1.9}]}, "ground_state": {"method": "r²SCAN", "program": "dft", "energy_above_hull_meV_per_atom": 70, "magnetic_order": "antiferromagnetic"}, "notes_on_the_results": {"notes": ["In this calculation it is a metal. The moment on Mo (0.31 μB) counts as induced, and not as a spin. Induced moments are by Hirshfeld's partitioning.", "All of one atom's couplings add up to: Mn +216 meV. In such a sum each counts as positive where it favours this order. The model fades them out between 12 and 24 Å, and each sum is of the faded ones, though the chief couplings are given whole. In the model, parallel spins lie 91 meV per spin above this order, with the structure held.", "In the model this order is stable against every small turn, so no spiral, canting or other order lies lower.", "The magnons are from linear spin-wave theory without anisotropy, and long waves travel at 64 km/s. But the long waves depend too much on distant couplings for that to be given as a value. The higher magnons would be broadened by the electrons' spin flips.", "The response is on a k-mesh of 784 points, with a smearing of 0.1 eV.", "A metal's distant couplings converge slowly. In our test on 142 metals of up to 16 atoms, by the force theorem, a k-mesh 1.5 times as fine, with the couplings faded out by 36 Å, changed the mean-field temperature by a median 1%. It changed those stiffnesses and magnon speeds that we would give as values by a median 3%, and one in ten by over 14%, and it reversed the order's stability against small turns in 9 of the metals."]}, "run_times": {"this_property": ["r²SCAN single point (10 atoms, 90 k-points, spin-polarised, light settings): 5 s on 4 vCPUs (AMD EPYC).", "r²SCAN single point with exchange couplings (10 atoms, 784 k-points, spin-polarised): 9.7 min on 8 vCPUs (Intel Xeon).", "UppASD, classical Heisenberg Monte Carlo temperature scan with the model's ground state and spin waves (2 spins and 746 couplings per cell, supercells of some thousands of spins): 6.2 min on 2 vCPUs (AMD EPYC).", "Together these used 90 vCPU-minutes."]}}